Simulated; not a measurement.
{"material": "Fd-3m YPt₂(100) on P4₂/nmc HfO₂(100)", "family": "metals on semiconductors and insulators", "design": {"substrate": "HfO2 P4_2/nmc", "film": "YPt2", "fit": 1}, "method": "One abrupt interface between two stoichiometric slabs in vacuum, at 0 K, with the film strained to the substrate. Indices are on the axes of each space group's standard setting. Each crystal was relaxed beforehand in r²SCAN+rVV10 in VASP. The learned potential PET-MAD ranked its faces and endings, and with D3 chose the arrangement, and but for magnetic metals and some other magnets set the film's thinning and inner displacements and each slab's far face, which DFT holds as they are. r²SCAN+rVV10 in our DFT code (PAW, 480 eV, dipole correction) relaxed up to 6 Å on each side of the interface, and the same atoms of each slab alone, for up to three pairs of endings. The values are those of the pair with the highest work of separation less the cost of its two cuts, which is the potential's less what the bare slabs gain in DFT. Band edges are those of the unstrained bulk crystals in HSE06, plus any spin–orbit shift from r²SCAN in VASP, lined up by the atoms' potentials in each slab's middle, and followed to the interface along any field there.", "check_against_measurements": {"summary": "The barriers were compared with published measurements on 249 pairs, whatever face was measured and with a pair's two barriers related by its measured gap, and were 0.45 eV off for electrons and 0.53 for holes (root mean square), with the largest misses on wide gaps. Their differences between two substrates under one metal beat predicting none, though for electrons only narrowly without the gaps of over 5 eV, but those between two metals on one substrate didn't: they were 0.44 eV off against 0.38, though 70% of those measured at 0.2 eV or more had the right sign. The works were compared with those of 62 pairs, mostly from liquid drops on ceramics or glass and then raised by 28% (the median by which the solid metals' calculated surface energies exceed their liquids' measured surface tensions), and were 0.76 J/m² too high on average, most of all on nitrides, SiC and diamond, and their differences were worse than predicting none (1.04 against 0.54 J/m²). The dipole is unchecked. Where two metals' barriers were calculated to differ by 0.65 eV or more, the measured difference was typically a third of that, so a ranking of metals is the calculation's, and may not hold in real contacts. The 25 electron barriers that were calculated at 0.6 eV or less, with 1.5 eV or more for holes, were 0.5 eV too low on average. About a fifth of the library was added after this comparison: most of its magnets, ordered alloys and semimetals, every crystal of over 24 atoms, and those with Pr, Nd or a noble gas. Eleven electron barriers with those metals, seven of them Cr's, were then 0.77 eV off, or 0.43 without Cr on BN, which was 2.2 eV too low. Three more were stopped unfinished.", "properties": {"electron barrier": {"bar": "missed, with an error in a change of substrate of 0.63 eV, against a bar of 0.40 and 1.31 for predicting no change", "least_change_taken_as_resolved": "0.65 eV"}, "hole barrier": {"bar": "missed, with an error in a change of substrate of 0.80 eV, against a bar of 0.40 and 1.71 for predicting no change", "least_change_taken_as_resolved": "0.8 eV"}}, "failed": {"a barrier's change between two metals on one substrate": "an error of 0.44 eV, against a bar of 0.40 and 0.38 for predicting no change", "work of separation": "an error in a change of 1.04 J/m², against a bar of 0.45 and 0.54 for predicting no change"}}, "known_limit": "Against measurements of liquid metals on crystals with a gap, this method's works of separation did worse than predicting no change. They are those of ideal, clean faces, and can be many times the measured ones, above all on diamond, SiC and nitrides.", "warnings": ["Nothing tests how far the two crystals would react in time, or whether this interface could be grown. Other faces, endings or oxygen contents can give very different values."], "substrate": {"formula": "HfO2", "space_group": "P4_2/nmc", "lattice_lengths_A": [3.564, 3.564, 5.152], "face": "(100)", "cells_in_the_ending": 1, "outer_planes_before_relaxing": "HfO₂, HfO₂ at 1.8 Å", "on_the_relaxed_bare_face": "each element's outermost atom lies at a depth of 0.0 Å for O and 0.3 Å for Hf", "hse06_gap_eV": 6.3, "r2scan_rvv10_gap_without_spin_orbit_coupling_eV": 5.16, "spin_orbit_coupling_included": true, "bare_ionisation_energy_eV": 7.18, "bare_electron_affinity_eV": 0.88}, "film": {"formula": "YPt2", "space_group": "Fd-3m", "lattice_lengths_A": [7.633, 7.633, 7.633], "face": "(100)", "cells_in_the_ending": 1, "outer_planes_before_relaxing": "Y, Pt₂ at 1.0 Å, Y at 1.9 Å, Pt₂ at 2.9 Å", "on_the_relaxed_bare_face": "each element's outermost atom lies at a depth of 0.0 Å for Y and 0.8 Å for Pt", "note": "The lattice lengths are the unstrained crystal's, and the bare levels the strained film's.", "bare_work_function_eV": 3.13}, "fit": "2 cells of YPt₂(100) on 3 of HfO₂(100), with [011] along [001], in 55.1 Å² and 141 atoms; the film is strained by −0.9% and −4.5% in the plane and +3.2% along its normal", "values": {"electron_barrier_eV": 2.25, "hole_barrier_eV": 4.06, "work_of_separation_J_per_m2": 2.41, "shortest_distance_across_A": 2.23, "interface_dipole_eV": -0.0}, "standard_errors": {}, "definitions": {"electron_barrier_eV": "The substrate's conduction edge less the Fermi level.", "hole_barrier_eV": "The Fermi level less the substrate's valence edge.", "work_of_separation_J_per_m2": "The energy to part the interface into two relaxed slabs, with the film still strained.", "shortest_distance_across_A": "The shortest distance between an atom of the substrate and one of the film.", "interface_dipole_eV": "How far joining raises the film's levels against the substrate's, from where a common vacuum level puts them."}, "search": ["the learned potential PET-MAD, with D3's dispersion, relaxed 48 placings of 3 pairs of endings, and has a work of separation of 2.55 J/m² for this one", "HfO₂ ends, before relaxing and in one cell of its face, in HfO₂, HfO₂ at 1.8 Å", "YPt₂ ends, before relaxing and in one cell of its face, in Y, Pt₂ at 1.0 Å, Y at 1.9 Å, Pt₂ at 2.9 Å"], "other_endings": ["in the same DFT with YPt₂ ending in Pt, Y at 1.0 Å, Pt₂ at 1.9 Å, Y at 2.9 Å (the cut goes through a plane of Pt₂, and leaves it partly filled, with Pt), which ranks 0.41 J/m² behind: electron barrier 2.28 eV, hole barrier 4.03 eV, dipole +0.75 eV and work of separation 1.98 J/m², with a bare work function of 3.91 eV for YPt₂ and Pt–O nearest across (its joined cell's furthest atom, of O, moved 1.04 Å)", "in the same DFT with YPt₂ ending in Pt₂, Y at 1.0 Å, Pt₂ at 1.9 Å, Y at 2.9 Å, which ranks 0.46 J/m² behind: electron barrier 2.51 eV, hole barrier 3.79 eV, dipole +1.10 eV and work of separation 1.90 J/m², with a bare work function of 4.50 eV for YPt₂ and Y–O nearest across (its joined cell's furthest atom, of Y, moved 1.46 Å; less sure, for a rearranged joined cell)"], "bonding": "shortest distance across 2.23 Å (Y–O, the film's atom first); contacts within 1.17 times their covalent radii and 0.7 Å of both atoms' shortest: Y–O 9.1 per nm² at 2.23–2.33 Å, Pt–Hf 9.1 per nm² at 2.74–3.61 Å", "structure": {"cell_A": [[0.0, 5.152, 0.0], [-10.693, 0.0, 0.0], [0.0, 0.0, 46.08]], "symbols": "Hf O O Hf O O Hf O O Hf O O Hf O O Hf O O Hf O O Hf O O Hf O O Hf O O Hf O O Hf O O Hf O O Hf O O Hf O O Hf O O Hf O O Hf O O Hf O O Hf O O Hf O O Hf O O Hf O O Hf O O Hf O O Hf O O Hf O O Hf O O Hf O O Hf O O Hf O O Hf O O Hf O O Pt Pt Y Pt Pt Y Pt Pt Y Pt Pt Y Pt Pt Y Pt Pt Y Pt Pt Y Pt Pt Y Pt Pt Y Pt Pt Y Pt Pt Y Pt Pt Y Pt Pt Y Pt Pt Y", "substrate_atoms": 99, "positions_from_the_learned_potential_A": [[-7.13, 2.05, 7.18], [-5.35, 0.91, 6.84], [-5.35, 3.34, 6.91], [-5.35, 4.68, 8.45], [-7.13, 0.69, 8.7], [-7.13, 3.31, 8.74], [-7.13, 2.52, 10.67], [-5.35, 1.57, 10.66], [-5.35, 4.14, 10.51], [-5.35, 0.0, 12.35], [-7.13, 1.04, 12.35], [-7.13, 3.61, 12.35], [-7.13, 2.58, 14.13], [-5.35, 1.54, 14.13], [-5.35, 4.11, 14.13], [-5.35, 0.0, 15.91], [-7.13, 1.04, 15.91], [-7.13, 3.61, 15.91], [-7.13, 2.58, 17.69], [-5.35, 1.54, 17.69], [-5.35, 4.11, 17.69], [-5.35, 0.0, 19.48], [-7.13, 1.04, 19.48], [-7.13, 3.61, 19.48], [-7.13, 2.53, 21.18], [-5.33, 1.53, 21.35], [-5.26, 4.13, 21.27], [-5.38, 0.01, 23.13], [-7.19, 1.07, 23.0], [-7.1, 3.66, 22.9], [-7.09, 2.55, 24.6], [-5.29, 1.68, 24.55], [-6.17, 4.39, 25.06], [-3.56, 2.05, 7.18], [-1.78, 0.91, 6.84], [-1.78, 3.34, 6.91], [-1.78, 4.68, 8.45], [-3.56, 0.69, 8.7], [-3.57, 3.31, 8.74], [-3.56, 2.52, 10.67], [-1.78, 1.57, 10.66], [-1.78, 4.14, 10.51], [-1.78, 0.0, 12.35], [-3.56, 1.04, 12.35], [-3.56, 3.61, 12.35], [-3.56, 2.58, 14.13], [-1.78, 1.54, 14.13], [-1.78, 4.11, 14.13], [-1.78, 0.0, 15.91], [-3.56, 1.04, 15.91], [-3.56, 3.61, 15.91], [-3.56, 2.58, 17.69], [-1.78, 1.54, 17.69], [-1.78, 4.11, 17.69], [-1.78, 0.0, 19.48], [-3.56, 1.04, 19.48], [-3.56, 3.61, 19.48], [-3.57, 2.6, 21.26], [-1.76, 1.52, 21.31], [-1.84, 4.08, 21.3], [-1.72, 5.04, 23.11], [-3.46, 0.99, 23.1], [-3.72, 3.63, 23.2], [-3.39, 2.36, 24.76], [-1.7, 1.2, 24.92], [-1.72, 3.78, 24.81], [-0.0, 2.05, 7.18], [-8.91, 0.91, 6.84], [-8.91, 3.34, 6.91], [-8.91, 4.68, 8.45], [-10.69, 0.69, 8.7], [-0.0, 3.31, 8.74], [-10.69, 2.52, 10.67], [-8.91, 1.57, 10.66], [-8.91, 4.14, 10.51], [-8.91, 0.0, 12.35], [0.0, 1.04, 12.35], [0.0, 3.61, 12.35], [0.0, 2.58, 14.13], [-8.91, 1.54, 14.13], [-8.91, 4.11, 14.13], [-8.91, 0.0, 15.91], [0.0, 1.04, 15.91], [0.0, 3.61, 15.91], [0.0, 2.58, 17.69], [-8.91, 1.54, 17.69], [-8.91, 4.11, 17.69], [-8.91, 0.0, 19.48], [0.0, 1.04, 19.48], [0.0, 3.61, 19.48], [-10.69, 2.55, 21.2], [-8.94, 1.5, 21.25], [-8.94, 4.08, 21.25], [-8.9, 5.04, 23.05], [-10.64, 1.0, 23.18], [-10.66, 3.57, 23.04], [-10.55, 2.44, 24.82], [-8.77, 1.3, 24.95], [-8.89, 3.85, 24.81], [-8.72, 5.05, 39.24], [-0.6, 5.06, 39.23], [-10.01, 2.48, 38.77], [-1.98, 3.74, 37.37], [-2.0, 1.15, 37.31], [-10.02, 5.04, 36.53], [-0.68, 2.47, 35.41], [-8.71, 2.49, 35.45], [-2.01, 5.03, 34.5], [-10.01, 1.13, 33.54], [-10.03, 3.71, 33.46], [-2.01, 2.45, 32.5], [-8.69, 5.04, 31.51], [-0.69, 5.08, 31.53], [-10.03, 2.44, 30.67], [-2.05, 3.58, 29.72], [-2.14, 1.01, 29.43], [-10.08, 5.02, 28.83], [-0.66, 2.44, 27.67], [-8.81, 2.61, 27.78], [-1.9, 4.96, 26.66], [-3.37, 5.05, 39.24], [-5.95, 5.06, 39.23], [-4.66, 2.48, 38.77], [-7.33, 3.74, 37.37], [-7.35, 1.15, 37.31], [-4.68, 5.04, 36.53], [-6.03, 2.47, 35.41], [-3.37, 2.49, 35.45], [-7.35, 5.03, 34.5], [-4.66, 1.13, 33.54], [-4.68, 3.71, 33.46], [-7.36, 2.45, 32.5], [-3.35, 5.04, 31.56], [-6.02, 5.09, 31.55], [-4.68, 2.42, 30.62], [-7.21, 3.55, 29.72], [-7.38, 0.99, 29.39], [-4.8, 4.99, 28.47], [-6.09, 2.36, 27.47], [-3.46, 2.5, 27.58], [-7.76, 5.06, 26.43]], "relaxed_positions_A": [[-7.13, 2.05, 7.18], [-5.35, 0.91, 6.84], [-5.35, 3.34, 6.91], [-5.35, 4.68, 8.45], [-7.13, 0.69, 8.7], [-7.13, 3.31, 8.74], [-7.13, 2.52, 10.67], [-5.35, 1.57, 10.66], [-5.35, 4.14, 10.51], [-5.35, 0.0, 12.35], [-7.13, 1.04, 12.35], [-7.13, 3.61, 12.35], [-7.13, 2.58, 14.13], [-5.35, 1.54, 14.13], [-5.35, 4.11, 14.13], [-5.35, 0.0, 15.91], [-7.13, 1.04, 15.91], [-7.13, 3.61, 15.91], [-7.13, 2.58, 17.69], [-5.35, 1.54, 17.69], [-5.35, 4.11, 17.69], [-5.35, 0.0, 19.48], [-7.13, 1.04, 19.48], [-7.13, 3.61, 19.48], [-7.13, 2.53, 21.2], [-5.33, 1.55, 21.31], [-5.27, 4.16, 21.27], [-5.37, 0.02, 23.13], [-7.2, 1.06, 22.96], [-7.11, 3.65, 22.91], [-7.06, 2.55, 24.61], [-5.27, 1.71, 24.45], [-6.17, 4.42, 25.02], [-3.56, 2.05, 7.18], [-1.78, 0.91, 6.84], [-1.78, 3.34, 6.91], [-1.78, 4.68, 8.45], [-3.56, 0.69, 8.7], [-3.57, 3.31, 8.74], [-3.56, 2.52, 10.67], [-1.78, 1.57, 10.66], [-1.78, 4.14, 10.51], [-1.78, 0.0, 12.35], [-3.56, 1.04, 12.35], [-3.56, 3.61, 12.35], [-3.56, 2.58, 14.13], [-1.78, 1.54, 14.13], [-1.78, 4.11, 14.13], [-1.78, 0.0, 15.91], [-3.56, 1.04, 15.91], [-3.56, 3.61, 15.91], [-3.56, 2.58, 17.69], [-1.78, 1.54, 17.69], [-1.78, 4.11, 17.69], [-1.78, 0.0, 19.48], [-3.56, 1.04, 19.48], [-3.56, 3.61, 19.48], [-3.57, 2.61, 21.3], [-1.76, 1.57, 21.23], [-1.82, 4.12, 21.31], [-1.72, 5.01, 23.15], [-3.43, 1.0, 23.05], [-3.69, 3.64, 23.21], [-3.37, 2.36, 24.79], [-1.69, 1.19, 24.91], [-1.71, 3.76, 24.84], [-0.0, 2.05, 7.18], [-8.91, 0.91, 6.84], [-8.91, 3.34, 6.91], [-8.91, 4.68, 8.45], [-10.69, 0.69, 8.7], [-0.0, 3.31, 8.74], [-10.69, 2.52, 10.67], [-8.91, 1.57, 10.66], [-8.91, 4.14, 10.51], [-8.91, 0.0, 12.35], [0.0, 1.04, 12.35], [0.0, 3.61, 12.35], [0.0, 2.58, 14.13], [-8.91, 1.54, 14.13], [-8.91, 4.11, 14.13], [-8.91, 0.0, 15.91], [0.0, 1.04, 15.91], [0.0, 3.61, 15.91], [0.0, 2.58, 17.69], [-8.91, 1.54, 17.69], [-8.91, 4.11, 17.69], [-8.91, 0.0, 19.48], [0.0, 1.04, 19.48], [0.0, 3.61, 19.48], [-10.69, 2.56, 21.23], [-8.93, 1.55, 21.19], [-8.95, 4.12, 21.25], [-8.9, 5.03, 23.1], [-10.64, 0.99, 23.14], [-10.66, 3.55, 23.07], [-10.53, 2.42, 24.85], [-8.76, 1.28, 24.93], [-8.9, 3.84, 24.83], [-8.74, 5.05, 39.23], [-0.62, 5.06, 39.22], [-10.03, 2.48, 38.76], [-2.01, 3.74, 37.36], [-2.02, 1.15, 37.3], [-10.04, 5.04, 36.52], [-0.71, 2.47, 35.4], [-8.74, 2.49, 35.44], [-2.03, 5.03, 34.49], [-10.03, 1.13, 33.54], [-10.05, 3.71, 33.45], [-2.04, 2.45, 32.49], [-8.7, 5.04, 31.49], [-0.7, 5.08, 31.52], [-10.06, 2.45, 30.66], [-2.08, 3.64, 29.63], [-2.17, 1.06, 29.45], [-10.09, 5.02, 28.82], [-0.68, 2.41, 27.65], [-8.85, 2.59, 27.75], [-1.9, 4.97, 26.7], [-3.4, 5.05, 39.23], [-5.97, 5.06, 39.22], [-4.68, 2.48, 38.76], [-7.35, 3.74, 37.36], [-7.37, 1.15, 37.3], [-4.7, 5.04, 36.52], [-6.05, 2.47, 35.4], [-3.39, 2.49, 35.44], [-7.38, 5.03, 34.49], [-4.68, 1.13, 33.54], [-4.7, 3.71, 33.45], [-7.38, 2.45, 32.49], [-3.37, 5.04, 31.54], [-6.05, 5.1, 31.54], [-4.69, 2.43, 30.61], [-7.23, 3.56, 29.67], [-7.39, 0.99, 29.36], [-4.8, 5.0, 28.45], [-6.12, 2.37, 27.42], [-3.48, 2.47, 27.53], [-7.75, 5.05, 26.46]], "largest_force_eV_per_A": 0.077}, "run_times": ["structure search with the learned potential PET-MAD and D3 (141 atoms): 384 s on 16 vCPUs (AMD EPYC).", "r²SCAN+rVV10 potentials and edges of a bulk crystal in our DFT code (6 atoms): 4 s on 16 vCPUs (AMD EPYC).", "HSE06 band edges of a bulk crystal in our DFT code (6 atoms): 7 s on 16 vCPUs (AMD EPYC).", "r²SCAN+rVV10 relaxation of a slab in our DFT code, 7 runs (42 to 141 atoms): 46 to 1,031 s each on 16 vCPUs (AMD EPYC).", "r²SCAN+rVV10 single point of a slab in our DFT code, 7 runs (42 to 141 atoms): 38 to 640 s each on 16 vCPUs (AMD EPYC, Intel Xeon)."]}